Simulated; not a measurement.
{"formula": "Mg3Ir2Al7", "space_group": "C2/c", "property": "Bader charges", "method": {"name": "r²SCAN, with Bader's analysis of the density", "program": "our DFT code", "known_error": "In our tests on over 100 crystals, our DFT code's and VASP's mean charges of an element differed by 0.01 e in the median, and by about 0.3 e at most, in perchlorates, where our DFT code's match a calculation with all the electrons."}, "notes": ["Sites are numbered by element in the order of the structure's list, and are given only where an element's atoms differ by 0.05 e or more.", "A Bader charge is not an oxidation state: in a salt it's usually smaller, and in an alloy it also counts how the atoms share the space.", "Our own script averages the atoms' charges, and gives any maximum of the density on a bond between two like atoms of a non-metal or metalloid to those atoms.", "Electrons between the atoms, as in an electride, count as an atom's unless the density has a maximum there.", "The values leave out spin–orbit coupling."], "values": {"mean_charges_e": {"Mg": 1.57, "Ir": -4.9, "Al": 0.72}, "charges_of_unlike_sites_e": {"Al1": 1.56, "Al2": 0.75, "Al3": 0.75, "Al4": 0.25}, "mean_basin_volumes_Å3": {"Mg": 6.6, "Ir": 42.5, "Al": 15.7}}, "structure": {"cell": {"a": 9.285, "b": 9.53, "c": 9.73, "beta": 93.87}, "sites": [["Mg", "4e", 0, 0.1433, 0.25], ["Mg", "8f", 0.2005, 0.4429, 0.3075], ["Ir", "8f", 0.2461, 0.2774, 0.8481], ["Al", "4e", 0, 0.7631, 0.25], ["Al", "8f", 0.0725, 0.3766, 0.0152], ["Al", "8f", 0.12, 0.0727, 0.9712], ["Al", "8f", 0.2154, 0.3405, 0.5966]], "relaxed_in": "r²SCAN", "starting_structure": "a guess, made by putting other elements into a known structure and scaling its cell"}, "ground_state": {"method": "r²SCAN", "program": "our DFT code", "energy_above_hull_meV_per_atom": 54, "magnetic_order": "none"}, "run_times": {"this_property": ["Our DFT code, r²SCAN single point with Bader charges (24 atoms, 216 k-points): 31 s on 16 vCPUs (AMD EPYC)."]}}